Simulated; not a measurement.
{"material": "Fm-3m ZrO₂(110) on F-43m BeTe(110)", "family": "junctions of semiconductors and insulators", "design": {"substrate": "BeTe", "film": "ZrO2 Fm-3m", "fit": 1}, "method": "One abrupt interface between two stoichiometric slabs in vacuum, at 0 K, with the film strained to the substrate. Indices are on the axes of each space group's standard setting. Each crystal was relaxed beforehand in r²SCAN+rVV10 in VASP. The learned potential PET-MAD ranked its faces and endings, and with D3 chose the arrangement, and but for magnetic metals and some other magnets set the film's thinning and inner displacements and each slab's far face, which DFT holds as they are. r²SCAN+rVV10 in our DFT code (PAW, 480 eV, dipole correction) relaxed up to 6 Å on each side of the interface, and the same atoms of each slab alone, for up to three pairs of endings. The values are those of the pair with the highest work of separation less the cost of its two cuts, which is the potential's less what the bare slabs gain in DFT. Band edges are those of the unstrained bulk crystals in HSE06, plus any spin–orbit shift from r²SCAN in VASP, lined up by the atoms' potentials in each slab's middle, and followed to the interface along any field there.", "check_against_measurements": {"summary": "The valence offsets were compared with published measurements on 103 pairs, whatever face was measured, and the conduction offsets on 40, many of them derived from measured gaps. They were 0.91 and 0.93 eV off (root mean square). Half of the valence offsets were within 0.38 eV, but 19 missed by over 1 eV, and the worst by 3.9 eV. Sorted afterwards, those with a face that is said to be made neutral by a partly filled plane, or with a warning of a field, did no better than predicting no change, and those with a gap of over 6 eV were about 1.2 eV off. The work and the dipole are unchecked. About a fifth of the library was added after this comparison: most of its magnets, ordered alloys and semimetals, every crystal of over 24 atoms, and those with Pr, Nd or a noble gas.", "properties": {"valence offset": {"bar": "missed, with a mean error in a change of 0.92 eV, against a bar of 0.35 and 1.76 for predicting no change", "least_change_taken_as_resolved": "0.95 eV"}, "conduction offset": {"bar": "missed, with a mean error in a change of 0.70 eV, against a bar of 0.35 and 1.42 for predicting no change", "least_change_taken_as_resolved": "0.95 eV"}}}, "known_limit": "Our DFT code often warns that a k-mesh, which is shifted off Γ, lacks the crystal's symmetry. For 107 bulk crystals with that warning, the HSE06 gaps were within 0.1 eV of VASP's. Its effect on the slabs is untested.", "warnings": ["Nothing tests how far the two crystals would react in time, or whether this interface could be grown. Other faces, endings or oxygen contents can give very different values."], "caution": "Some of these results are doubtful; see the notes after them.", "substrate": {"formula": "BeTe", "space_group": "F-43m", "lattice_lengths_A": [5.645, 5.645, 5.645], "face": "(110)", "cells_in_the_ending": 1, "outer_planes_before_relaxing": "BeTe, BeTe at 2.0 Å", "on_the_relaxed_bare_face": "each element's outermost atom lies at a depth of 0.0 Å for Te and 0.6 Å for Be", "hse06_gap_eV": 2.38, "r2scan_rvv10_gap_without_spin_orbit_coupling_eV": 2.3, "spin_orbit_coupling_included": true, "bare_ionisation_energy_eV": 5.42, "bare_electron_affinity_eV": 3.03}, "film": {"formula": "ZrO2", "space_group": "Fm-3m", "lattice_lengths_A": [5.081, 5.081, 5.081], "face": "(110)", "cells_in_the_ending": 1, "outer_planes_before_relaxing": "ZrO₂, ZrO₂ at 1.8 Å", "on_the_relaxed_bare_face": "each element's outermost atom lies at a depth of 0.0 Å for O and 0.8 Å for Zr", "note": "The lattice lengths are the unstrained crystal's, and the bare levels the strained film's.", "hse06_gap_eV": 5.0, "r2scan_rvv10_gap_without_spin_orbit_coupling_eV": 3.89, "spin_orbit_coupling_included": true, "bare_ionisation_energy_eV": 7.35, "bare_electron_affinity_eV": 2.36}, "fit": "4 cells of ZrO₂(110) on 3 of BeTe(110), with [1-10] along [1-1-2], in 67.6 Å² and 192 atoms; the film is strained by −3.8% and −3.8% in the plane and +3.3% along its normal", "values": {"valence_offset_eV": -2.82, "conduction_offset_eV": -0.21, "work_of_separation_J_per_m2": 0.79, "shortest_distance_across_A": 1.48, "interface_dipole_eV": -0.88, "alignment": "staggered (type II), with the lower conduction edge in ZrO₂ and the higher valence edge in BeTe"}, "standard_errors": {}, "definitions": {"valence_offset_eV": "The film's valence edge less the substrate's.", "conduction_offset_eV": "The film's conduction edge less the substrate's.", "work_of_separation_J_per_m2": "The energy to part the interface into two relaxed slabs, with the film still strained.", "shortest_distance_across_A": "The shortest distance between an atom of the substrate and one of the film.", "interface_dipole_eV": "How far joining raises the film's levels against the substrate's, from where a common vacuum level puts them."}, "search": ["the learned potential PET-MAD, with D3's dispersion, relaxed 32 placings, and has a work of separation of 0.90 J/m² for this one", "BeTe ends, before relaxing and in one cell of its face, in BeTe, BeTe at 2.0 Å", "ZrO₂ ends, before relaxing and in one cell of its face, in ZrO₂, ZrO₂ at 1.8 Å"], "other_endings": [], "bonding": "shortest distance across 1.48 Å (O–Be, the film's atom first); contacts within 1.17 times their covalent radii and 0.7 Å of both atoms' shortest: O–Be 1.5 per nm² at 1.48 Å, Zr–Te 3.0 per nm² at 3.11–3.49 Å", "structure": {"cell_A": [[3.992, 5.645, 0.0], [-7.983, 5.645, 0.0], [0.0, 0.0, 53.76]], "symbols": "Be Te Be Te Be Te Be Te Be Te Be Te Be Te Be Te Be Te Be Te Be Te Be Te Be Te Be Te Be Te Be Te Be Te Be Te Be Te Be Te Be Te Be Te Be Te Be Te Be Te Be Te Be Te Be Te Be Te Be Te Zr O O Zr O O Zr O O Zr O O Zr O O Zr O O Zr O O Zr O O Zr O O Zr O O Zr O O Zr O O Zr O O Zr O O Zr O O Zr O O Zr O O Zr O O Zr O O Zr O O Zr O O Zr O O Zr O O Zr O O Zr O O Zr O O Zr O O Zr O O Zr O O Zr O O Zr O O Zr O O Zr O O Zr O O Zr O O Zr O O Zr O O Zr O O Zr O O Zr O O Zr O O Zr O O Zr O O Zr O O", "substrate_atoms": 60, "positions_from_the_learned_potential_A": [[-1.99, 8.06, 7.66], [-3.99, 6.95, 7.02], [-3.99, 5.66, 9.1], [-5.98, 4.24, 9.18], [-1.99, 8.46, 11.17], [-3.99, 7.04, 11.15], [-3.99, 5.64, 13.14], [-5.99, 4.23, 13.14], [-2.0, 8.47, 15.14], [-3.99, 7.06, 15.14], [-3.99, 5.64, 17.13], [-5.99, 4.23, 17.13], [-2.0, 8.47, 19.13], [-3.99, 7.06, 19.13], [-3.99, 5.64, 21.12], [-1.99, 9.86, 21.14], [-2.04, 8.44, 23.17], [-3.99, 7.02, 23.1], [-3.92, 5.7, 25.2], [-1.99, 9.87, 25.16], [-5.98, 8.06, 7.66], [0.01, 1.3, 7.02], [0.0, 0.01, 9.1], [2.0, 4.24, 9.18], [-5.99, 8.46, 11.17], [0.0, 1.4, 11.15], [0.0, 0.0, 13.14], [2.0, 4.23, 13.14], [-5.99, 8.47, 15.14], [0.0, 1.41, 15.14], [-7.98, 5.64, 17.13], [2.0, 4.23, 17.13], [-5.99, 8.47, 19.13], [-0.0, 1.41, 19.13], [-3.99, 11.26, 21.1], [1.99, 4.23, 21.11], [-5.96, 8.44, 23.12], [-0.01, 1.41, 23.07], [-4.03, 10.91, 24.63], [1.98, 4.1, 25.19], [-1.99, 2.41, 7.66], [0.01, 6.95, 7.02], [0.0, 5.66, 9.1], [-1.99, 4.24, 9.18], [-1.99, 2.81, 11.17], [0.0, 7.04, 11.15], [-0.0, 5.64, 13.14], [-2.0, 4.23, 13.14], [-2.0, 2.82, 15.14], [0.0, 7.06, 15.14], [0.0, 5.64, 17.13], [-2.0, 4.23, 17.13], [-2.0, 2.82, 19.13], [0.0, 7.06, 19.13], [-0.01, 5.64, 21.12], [-2.0, 4.23, 21.11], [-1.98, 2.82, 23.13], [-0.0, 7.07, 23.12], [-0.01, 5.22, 24.61], [-1.99, 4.1, 25.17], [-4.28, 7.23, 46.48], [-2.28, 7.94, 46.73], [-0.27, 6.52, 46.74], [-1.28, 7.24, 45.0], [-1.27, 5.11, 44.83], [-3.3, 6.54, 44.83], [-4.27, 7.23, 42.92], [-2.25, 7.92, 42.98], [-0.29, 6.54, 42.98], [-1.28, 7.23, 41.14], [-1.26, 5.1, 41.14], [-3.29, 6.54, 41.14], [-4.27, 7.23, 39.28], [-2.26, 7.92, 39.28], [-0.3, 6.54, 39.28], [-1.28, 7.23, 37.42], [-1.26, 5.1, 37.43], [-3.29, 6.54, 37.43], [-4.27, 7.23, 35.57], [-2.26, 7.92, 35.57], [-0.3, 6.54, 35.57], [-1.28, 7.23, 33.71], [-1.26, 5.1, 33.71], [-3.29, 6.54, 33.71], [-4.31, 7.27, 31.86], [-2.26, 7.92, 31.64], [-0.26, 6.51, 31.99], [-1.37, 7.29, 29.77], [-1.24, 5.23, 30.05], [-3.46, 6.4, 29.75], [-4.3, 7.39, 28.1], [-2.31, 8.04, 28.17], [-0.33, 6.57, 28.0], [-0.28, 4.41, 46.48], [1.71, 5.12, 46.73], [-4.26, 9.34, 46.74], [2.71, 4.41, 45.0], [-5.26, 7.93, 44.83], [0.69, 3.72, 44.83], [-0.28, 4.41, 42.92], [1.74, 5.1, 42.98], [-4.28, 9.36, 42.98], [2.71, 4.41, 41.14], [-5.25, 7.92, 41.14], [0.7, 3.72, 41.14], [-0.28, 4.41, 39.28], [1.73, 5.1, 39.28], [-4.29, 9.36, 39.28], [2.71, 4.41, 37.42], [-5.25, 7.92, 37.43], [0.7, 3.72, 37.43], [-0.28, 4.41, 35.57], [1.73, 5.1, 35.57], [-4.29, 9.36, 35.57], [2.71, 4.41, 33.71], [-5.25, 7.92, 33.71], [0.7, 3.72, 33.71], [-0.26, 4.42, 31.93], [1.76, 5.07, 31.8], [-4.25, 9.35, 31.97], [2.59, 4.47, 29.88], [-5.28, 8.06, 30.04], [0.56, 3.69, 29.98], [-0.39, 4.46, 28.29], [1.62, 5.19, 28.24], [-4.37, 9.44, 28.01], [-2.28, 10.06, 46.48], [-4.28, 5.12, 46.73], [-2.27, 3.7, 46.74], [-3.28, 4.41, 45.0], [0.73, 7.93, 44.83], [-1.3, 9.37, 44.83], [-2.28, 10.05, 42.92], [-4.25, 5.1, 42.98], [-2.29, 3.71, 42.98], [-3.27, 4.41, 41.14], [0.74, 7.92, 41.14], [-1.3, 9.36, 41.14], [-2.28, 10.05, 39.28], [-4.25, 5.1, 39.28], [-2.3, 3.72, 39.28], [-3.27, 4.41, 37.42], [0.74, 7.92, 37.43], [-1.3, 9.36, 37.43], [-2.28, 10.05, 35.57], [-4.25, 5.1, 35.57], [-2.3, 3.72, 35.57], [-3.27, 4.41, 33.71], [0.74, 7.92, 33.71], [-1.3, 9.36, 33.71], [-2.31, 10.06, 31.88], [-4.23, 5.11, 31.91], [-2.26, 3.69, 31.84], [-3.22, 4.38, 30.14], [0.61, 7.87, 30.08], [-5.22, 3.95, 29.82], [-2.5, 10.05, 28.24], [-3.98, 6.48, 26.43], [-2.48, 3.83, 28.28], [1.71, 7.23, 46.48], [-0.29, 2.3, 46.73], [-6.26, 6.52, 46.74], [0.71, 1.59, 45.0], [-3.27, 10.76, 44.83], [2.69, 6.54, 44.83], [1.72, 7.23, 42.92], [-0.25, 2.28, 42.98], [-6.28, 6.54, 42.98], [0.72, 1.59, 41.14], [-3.25, 10.75, 41.14], [2.69, 6.54, 41.14], [1.71, 7.23, 39.28], [-0.26, 2.28, 39.28], [-6.29, 6.54, 39.28], [0.72, 1.59, 37.42], [-3.25, 10.75, 37.43], [2.69, 6.54, 37.43], [1.71, 7.23, 35.57], [-0.26, 2.28, 35.57], [-6.29, 6.54, 35.57], [0.72, 1.59, 33.71], [-3.25, 10.75, 33.71], [2.69, 6.54, 33.71], [1.71, 7.2, 31.94], [-0.23, 2.26, 31.91], [-6.27, 6.51, 31.77], [0.72, 1.6, 29.88], [-3.4, 10.7, 30.01], [-1.32, 1.02, 30.03], [1.64, 7.31, 28.37], [-0.38, 2.32, 28.05], [-6.14, 6.42, 28.23]], "relaxed_positions_A": [[-1.99, 8.06, 7.66], [-3.99, 6.95, 7.02], [-3.99, 5.66, 9.1], [-5.98, 4.24, 9.18], [-1.99, 8.46, 11.17], [-3.99, 7.04, 11.15], [-3.99, 5.64, 13.14], [-5.99, 4.23, 13.14], [-2.0, 8.47, 15.14], [-3.99, 7.06, 15.14], [-3.99, 5.64, 17.13], [-5.99, 4.23, 17.13], [-2.0, 8.47, 19.13], [-3.99, 7.06, 19.13], [-3.99, 5.65, 21.13], [-1.99, 9.87, 21.14], [-2.03, 8.45, 23.16], [-3.98, 7.04, 23.11], [-3.94, 5.72, 25.21], [-1.99, 9.88, 25.19], [-5.98, 8.06, 7.66], [0.01, 1.3, 7.02], [0.0, 0.01, 9.1], [2.0, 4.24, 9.18], [-5.99, 8.46, 11.17], [0.0, 1.4, 11.15], [0.0, 0.0, 13.14], [2.0, 4.23, 13.14], [-5.99, 8.47, 15.14], [0.0, 1.41, 15.14], [-7.98, 5.64, 17.13], [2.0, 4.23, 17.13], [-5.99, 8.47, 19.13], [0.0, 1.41, 19.13], [-3.98, 11.27, 21.09], [1.99, 4.23, 21.11], [-5.95, 8.46, 23.1], [0.01, 1.42, 23.07], [-4.02, 10.94, 24.63], [1.99, 4.11, 25.19], [-1.99, 2.41, 7.66], [0.01, 6.95, 7.02], [0.0, 5.66, 9.1], [-1.99, 4.24, 9.18], [-1.99, 2.81, 11.17], [0.0, 7.04, 11.15], [0.0, 5.64, 13.14], [-2.0, 4.23, 13.14], [-2.0, 2.82, 15.14], [0.0, 7.06, 15.14], [0.0, 5.64, 17.13], [-2.0, 4.23, 17.13], [-2.0, 2.82, 19.13], [0.0, 7.06, 19.13], [0.0, 5.65, 21.11], [-1.99, 4.24, 21.12], [-1.96, 2.85, 23.14], [0.01, 7.1, 23.1], [0.03, 5.26, 24.57], [-1.95, 4.16, 25.19], [-4.28, 7.21, 46.54], [-2.28, 7.92, 46.79], [-0.27, 6.5, 46.8], [-1.28, 7.22, 45.06], [-1.27, 5.09, 44.89], [-3.3, 6.52, 44.89], [-4.27, 7.21, 42.98], [-2.25, 7.9, 43.04], [-0.29, 6.52, 43.04], [-1.28, 7.21, 41.2], [-1.26, 5.08, 41.2], [-3.3, 6.52, 41.2], [-4.27, 7.21, 39.34], [-2.26, 7.91, 39.34], [-0.3, 6.52, 39.34], [-1.28, 7.21, 37.48], [-1.26, 5.08, 37.48], [-3.3, 6.52, 37.48], [-4.27, 7.21, 35.63], [-2.26, 7.91, 35.63], [-0.3, 6.52, 35.63], [-1.28, 7.21, 33.77], [-1.26, 5.08, 33.77], [-3.3, 6.52, 33.77], [-4.31, 7.25, 31.88], [-2.24, 7.88, 31.69], [-0.25, 6.48, 32.06], [-1.4, 7.29, 29.79], [-1.26, 5.23, 30.1], [-3.49, 6.39, 29.79], [-4.32, 7.39, 28.11], [-2.34, 8.04, 28.21], [-0.37, 6.57, 28.03], [-0.29, 4.39, 46.54], [1.71, 5.1, 46.79], [-4.26, 9.32, 46.8], [2.71, 4.39, 45.06], [-5.26, 7.91, 44.89], [0.69, 3.7, 44.89], [-0.28, 4.39, 42.98], [1.74, 5.08, 43.04], [-4.28, 9.34, 43.04], [2.71, 4.39, 41.2], [-5.25, 7.91, 41.2], [0.7, 3.7, 41.2], [-0.28, 4.39, 39.34], [1.73, 5.08, 39.34], [-4.29, 9.34, 39.34], [2.71, 4.39, 37.48], [-5.25, 7.91, 37.48], [0.7, 3.7, 37.48], [-0.28, 4.39, 35.63], [1.73, 5.08, 35.63], [-4.29, 9.34, 35.63], [2.71, 4.39, 33.77], [-5.25, 7.91, 33.77], [0.7, 3.7, 33.77], [-0.25, 4.4, 31.97], [1.78, 5.04, 31.84], [-4.23, 9.31, 32.04], [2.57, 4.46, 29.9], [-5.29, 8.07, 30.09], [0.53, 3.68, 30.02], [-0.43, 4.45, 28.32], [1.58, 5.19, 28.29], [-4.39, 9.45, 28.03], [-2.28, 10.04, 46.54], [-4.28, 5.1, 46.79], [-2.27, 3.68, 46.8], [-3.28, 4.39, 45.06], [0.72, 7.91, 44.89], [-1.3, 9.35, 44.89], [-2.28, 10.03, 42.98], [-4.25, 5.08, 43.04], [-2.29, 3.69, 43.04], [-3.28, 4.39, 41.2], [0.74, 7.91, 41.2], [-1.3, 9.34, 41.2], [-2.28, 10.04, 39.34], [-4.25, 5.08, 39.34], [-2.3, 3.7, 39.34], [-3.28, 4.39, 37.48], [0.74, 7.91, 37.48], [-1.3, 9.34, 37.48], [-2.28, 10.04, 35.63], [-4.25, 5.08, 35.63], [-2.3, 3.7, 35.63], [-3.28, 4.39, 33.77], [0.74, 7.91, 33.77], [-1.3, 9.34, 33.77], [-2.31, 10.05, 31.9], [-4.22, 5.07, 31.97], [-2.25, 3.67, 31.89], [-3.23, 4.37, 30.19], [0.59, 7.85, 30.13], [-5.23, 3.95, 29.85], [-2.52, 10.05, 28.25], [-4.0, 6.49, 26.47], [-2.51, 3.81, 28.33], [1.71, 7.21, 46.54], [-0.29, 2.28, 46.79], [-6.26, 6.5, 46.8], [0.71, 1.57, 45.06], [-3.27, 10.74, 44.89], [2.69, 6.52, 44.89], [1.72, 7.21, 42.98], [-0.26, 2.26, 43.04], [-6.28, 6.52, 43.04], [0.72, 1.57, 41.2], [-3.26, 10.73, 41.2], [2.69, 6.52, 41.2], [1.71, 7.21, 39.34], [-0.26, 2.26, 39.34], [-6.29, 6.52, 39.34], [0.72, 1.57, 37.48], [-3.26, 10.73, 37.48], [2.69, 6.52, 37.48], [1.71, 7.21, 35.63], [-0.26, 2.26, 35.63], [-6.29, 6.52, 35.63], [0.72, 1.57, 33.77], [-3.26, 10.73, 33.77], [2.69, 6.52, 33.77], [1.71, 7.18, 31.97], [-0.21, 2.23, 31.96], [-6.26, 6.48, 31.82], [0.71, 1.59, 29.92], [-3.42, 10.69, 30.06], [-1.33, 1.01, 30.06], [1.61, 7.31, 28.4], [-0.4, 2.32, 28.09], [-6.17, 6.43, 28.29]], "largest_force_eV_per_A": 0.072}, "notes_on_the_results": {"warnings": ["In the slab of ZrO₂, the elements' potentials have shifted from the bulk's by amounts that differ by 0.43 eV, and their mean places its edges.", "The joined cell has rearranged, moving an atom of O in ZrO₂ by 2.3 Å, and another search could end elsewhere.", "The crystals have begun to react or mix, and the values include that. These atoms have lost at least half of their shortest bonds to their own crystal, and are bonded to the other: 1 O of ZrO₂ (from Zr to Be)."]}, "run_times": ["structure search with the learned potential PET-MAD and D3 (192 atoms): 457 s on 16 vCPUs (AMD EPYC).", "r²SCAN+rVV10 potentials and edges of a bulk crystal in our DFT code, 2 runs (2 to 3 atoms): 3 to 4 s each on 16 vCPUs (AMD EPYC).", "HSE06 band edges of a bulk crystal in our DFT code, 2 runs (2 to 3 atoms): 6 to 7 s each on 16 vCPUs (Intel Xeon).", "r²SCAN+rVV10 relaxation of a slab in our DFT code, 3 runs (60 to 192 atoms): 27 to 626 s each on 16 vCPUs (AMD EPYC).", "r²SCAN+rVV10 single point of a slab in our DFT code, 3 runs (60 to 192 atoms): 28 to 275 s each on 16 vCPUs (AMD EPYC)."]}